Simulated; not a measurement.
{"film": "amorphous In–Ga oxide (In:Ga = 1:2)", "defect": "an oxygen vacancy", "series": "Oxygen vacancies in amorphous In–Ga oxide (In:Ga = 1:2), from site to site", "method": "Plane-wave PAW DFT in our DFT code, at the one k-point (¼, ¼, ¼) and at the film's own fixed lattice. r²SCAN found the structures, with the middle of a smooth cutoff at 330 eV in the searches and then at 540 eV. HSE06, DD-PBE0 and HISS are single points at those structures, at 510 eV. DD-PBE0 has 1/ε∞ = 0.284 of exact exchange, by the film's calculated ε∞, and HISS is a double range-separated hybrid. An even number of electrons was relaxed without spin, and then tested for a lower magnetic state in r²SCAN, but in the hybrids only at saddles with a narrow gap. \"HSE06, relaxed\" is no single point, but has each structure converged again in HSE06. At each charge DFT relaxed starting structures about the site, and for a full shell that stayed there a learned potential proposed more. The lowest form at the site was taken, which needn't be the lowest in the cell. Where hops were searched, it then settled, step by step, into any lower minimum that it reaches with its electrons kept, either over less than 0.2 eV or, if that minimum is no hop away, by a way no higher than its lowest hop. Values are for the settled form unless they say otherwise. A vacancy lies at that O site of the perfect film which is left over when all O are matched to those by the least movement, so it can move while trapped electrons stay on some of the same metals. An ionised one often settles at another site, and its main level then includes that move. Annealing, which wasn't done, would let an ionised one find lower sites and the glass close up further about it, and so raise its levels. A hop moves an O or H by over 1.5 Å to another site, or changes what an H is bonded to. It keeps any trapped electrons at every minimum and saddle on its way, and in r²SCAN has a barrier back of at least 0.15 eV. Its barrier is r²SCAN's highest saddle over the start, with no zero-point energy or correction for images. Where it has several, those within 0.1 eV of that one were tested too, and some lower ones, as where its prefactor is large. Its rate adds the waiting time over any of them that lengthens the wait by a quarter or more in some method. An untested one may still be the slowest. A rate is along that one way, and counts no time in any minimum but the start. A hop's end may fall further. A single hop may be undone, so these aren't the activation energies of diffusion. Climbing-image nudged elastic bands (NEBs) ran towards the likeliest neighbouring minima. A saddle was sought at each hump, and any that converged was relaxed down both sides, until saddles, or NEBs with no hump, joined the two ends, or a few rounds had run. The lowest hops found are given, with each sort of end in turn. Rates are from harmonic transition-state theory with quantum modes and no thermal expansion, times Skodje and Truhlar's tunnelling factor for a parabolic barrier. A prefactor is one saddle's rate divided by exp(−barrier/kT), so it includes the zero-point energy, which the barrier leaves out. Every method's rate has r²SCAN's prefactor, in which any other mode within 15 cm⁻¹ of zero counts as 15. The modes are the whole cell's, at the lower cutoff. Structures and charges are r²SCAN's. In, Ga and Zn count as bonded to O within 2.65, 2.35 and 2.5 Å, and to H within 2.45, 2.2 and 2.25. A bond to O is broken or made if it passes that by 0.15 Å on both sides. Coordinates are in Å from the O, the vacant site, the H or the middle of two H.", "film's_making": "The film is modelled by 8 cubic, periodic and stoichiometric cells of 180 atoms, with no surface and no hydrogen of their own. A learned potential cooled each from a melt, at 10 K/ps from 1,900 to 700 K, at no pressure. r²SCAN relaxed the cells to zero pressure, though a cube keeps a shear stress of about 1 GPa, and aged them: it put a vacancy (neutral, and +2) or a proton at each O, or a hydride beside each metal atom, relaxed, undid that and relaxed again, and kept any form that was over 0.04 eV lower with no O–O or metal–metal bond. A wider search can still find lower ones. A sputtered or ALD film isn't made so, and its structure may differ.", "known_errors": "At 34 sites r²SCAN's search was repeated with twice the effort and another seed. Of their 50 lowest barriers, 37 stayed within 0.05 eV. The rest moved by a median of 24%, and three several-fold, mostly as the defect began in another form. At the full cutoff and with opposite finite differences, 12 hops' r²SCAN prefactors moved by 0.08 of a decade (root mean square; 20%), but the harmonic approximation itself wasn't tested. Converged again in cells eight times as large, in r²SCAN at the lower cutoff, 61 barriers moved by 0.10 eV (root mean square; 12% of their mean), and most where the defect rearranges the film widely. Nine more had saddles whose filled level lay over r²SCAN's conduction edge or within 0.3 eV of it, and at least four of those ionised. Even with their electrons kept at the defect, the nine fell by 25% on average (17% in HSE06 at those structures), and two by over 75%. At the same structures, 31 r²SCAN barriers differed in VASP by 0.05 eV (root mean square; 6%). Against the RPA at the same structures, 36 barriers of defects with H were on average 12% lower in r²SCAN, and 7 to 8% in HSE06 and DD-PBE0, while HISS's scattered by 12%. For 24 of bare vacancies, the root mean square difference was 5% in HSE06 and DD-PBE0, 10% in r²SCAN and 14% in HISS. ", "lab_check": "We found no measured barrier or rate that is known to be this defect's, so these values are unchecked. Models of films' anneals and transistors' drift that were built on like calculations have missed their tests against measurements.", "cell": {"atoms": "In24 Ga48 O108", "side_Å": 13.18, "film's_density_g/cm³": 5.82}, "site": "cell 8, site 115 (In2Ga), an O that was chosen at random, apart from its cell's others", "charges": [{"charge": "+2", "start": {"vacant_O_site_in_the_perfect_film": {"its_metals_(and_how_many_O_each_has)": "Ga at 1.78 Å (4 O), In at 2.05 Å (6 O), In at 2.12 Å (6 O)", "Bader_charge_e": -1.29, "electron's_potential_energy_over_the_mean_at_O_eV": 0.5}}, "search": "11 relaxations at neighbouring places, 28 NEBs and 33 saddles", "hops": [{"hop": "the vacancy moves", "saddles_on_the_way": 3, "film's_change": {"furthest_move": "O by 1.57 Å", "move_over_0.5_Å": "5 O, 5 Ga and 2 In", "bonds_broken": "1 In–O and 7 Ga–O", "bonds_made": "2 In–O and 9 Ga–O"}, "saddle": {"its_unstable_mode_moves_most": "O", "moving_O's_metals": "Ga at 1.85 Å (5 O), In at 2.03 Å (5 O)", "atoms_within_3.5_Å_of_the_moving_O_xyz": "O 0.00 0.00 0.00; Ga 1.03 1.38 -0.66; In -1.20 -1.13 -1.19; Ga 1.85 -1.54 -0.64; O 2.62 0.21 0.01; O 0.28 2.68 0.50; Ga -1.01 2.00 1.59; O -0.29 1.94 -1.98; O -0.02 -2.41 1.66; O 0.50 -2.71 -1.11; O -0.45 -0.64 -3.10; O -2.46 -2.27 0.14; O -3.20 -0.18 -1.23; O -0.50 1.37 3.17", "imaginary_wavenumber_cm⁻¹": 204}, "end": {"metals_about_the_emptied_site": "InGa2"}, "end_over_the_start_eV": {"r²SCAN": -0.36, "HSE06": -0.15, "DD-PBE0": -0.08, "HISS": 0.18, "HSE06, relaxed": -0.17}, "barrier_eV": {"r²SCAN": 0.62, "HSE06": 0.83, "DD-PBE0": 0.91, "HISS": 1.22, "HSE06, relaxed": 0.81}, "barrier's_range_across_methods": {"eV": 0.6, "percent_of_their_mean": 69}, "zero-point_change_eV": -0.09, "other_saddles_that_slow_it": [{"over_r²SCAN's_highest_eV": {"r²SCAN": -0.14, "HSE06": -0.29, "DD-PBE0": -0.34, "HISS": -0.49}, "imaginary_wavenumber_cm⁻¹": 102, "zero-point_change_eV": -0.04, "prefactor_THz": {"100 °C": 11.0, "250 °C": 9.4, "400 °C": 8.7}}], "rates": {"100 °C": {"prefactor_THz": 57.0, "log10_of_the_rate_per_second": {"r²SCAN": 5.4, "HSE06": 2.6, "DD-PBE0": 1.4, "HISS": -2.7, "HSE06, relaxed": 2.9}, "range_in_decades": 8.1}, "250 °C": {"prefactor_THz": 36.0, "log10_of_the_rate_per_second": {"r²SCAN": 7.5, "HSE06": 5.6, "DD-PBE0": 4.8, "HISS": 1.8, "HSE06, relaxed": 5.8}, "range_in_decades": 5.7}, "400 °C": {"prefactor_THz": 29.0, "log10_of_the_rate_per_second": {"r²SCAN": 8.7, "HSE06": 7.2, "DD-PBE0": 6.6, "HISS": 4.3, "HSE06, relaxed": 7.4}, "range_in_decades": 4.4}}, "notes": ["Its rates count the other saddle given too, while the barrier and the prefactor beside them are those of r²SCAN's highest alone. A height over it is from single points at both saddles, as the search left them, with spin tested only at a narrow gap. Relaxed HSE06 takes HSE06's."]}, {"hop": "the vacancy moves", "saddles_on_the_way": 4, "at_the_highest": "a rearrangement on the way", "film's_change": {"furthest_move": "O by 2.82 Å", "move_over_0.5_Å": "3 O, 5 Ga and 1 In", "bonds_broken": "3 In–O and 5 Ga–O", "bonds_made": "4 In–O and 7 Ga–O"}, "saddle": {"its_unstable_mode_moves_most": "O", "moving_O's_metals": "Ga at 1.75 Å (3 O), In at 2.14 Å (6 O)", "atoms_within_3.5_Å_of_the_moving_O_xyz": "O 0.00 0.00 0.00; Ga 1.69 -0.34 0.29; In -1.81 0.47 1.04; In -1.04 -2.67 -0.54; O -0.73 -0.09 2.88; O -0.35 0.77 -2.85; O -2.60 -1.43 0.38; In 0.72 2.78 1.05; O 2.32 -0.97 1.80; O 3.04 0.06 -0.88; O -1.24 2.38 2.09; O -2.99 1.69 -0.26", "imaginary_wavenumber_cm⁻¹": 159}, "end": {"metals_about_the_emptied_site": "In2Ga"}, "end_over_the_start_eV": {"r²SCAN": -0.44, "HSE06": -0.35, "DD-PBE0": -0.32, "HISS": -0.21, "HSE06, relaxed": -0.36}, "barrier_eV": {"r²SCAN": 0.69, "HSE06": 0.84, "DD-PBE0": 0.92, "HISS": 1.16, "HSE06, relaxed": 0.84}, "barrier's_range_across_methods": {"eV": 0.47, "percent_of_their_mean": 53}, "zero-point_change_eV": -0.08, "other_saddles_that_slow_it": [{"over_r²SCAN's_highest_eV": {"r²SCAN": -0.12, "HSE06": -0.16, "DD-PBE0": -0.18, "HISS": -0.22}, "imaginary_wavenumber_cm⁻¹": 83, "zero-point_change_eV": -0.06, "prefactor_THz": {"100 °C": 44.0, "250 °C": 35.0, "400 °C": 32.0}}], "rates": {"100 °C": {"prefactor_THz": 120.0, "log10_of_the_rate_per_second": {"r²SCAN": 4.8, "HSE06": 2.6, "DD-PBE0": 1.6, "HISS": -1.5, "HSE06, relaxed": 2.7}, "range_in_decades": 6.3}, "250 °C": {"prefactor_THz": 82.0, "log10_of_the_rate_per_second": {"r²SCAN": 7.2, "HSE06": 5.8, "DD-PBE0": 5.0, "HISS": 2.8, "HSE06, relaxed": 5.8}, "range_in_decades": 4.5}, "400 °C": {"prefactor_THz": 71.0, "log10_of_the_rate_per_second": {"r²SCAN": 8.6, "HSE06": 7.5, "DD-PBE0": 6.9, "HISS": 5.2, "HSE06, relaxed": 7.5}, "range_in_decades": 3.4}}, "notes": ["Its rates count the other saddle given too, while the barrier and the prefactor beside them are those of r²SCAN's highest alone. A height over it is from single points at both saddles, as the search left them, with spin tested only at a narrow gap. Relaxed HSE06 takes HSE06's."]}, {"hop": "the vacancy moves", "saddles_on_the_way": 3, "at_the_highest": "a rearrangement on the way", "film's_change": {"furthest_move": "O by 3.00 Å", "move_over_0.5_Å": "3 O and 5 Ga", "bonds_broken": "10 Ga–O", "bonds_made": "2 In–O and 10 Ga–O"}, "saddle": {"its_unstable_mode_moves_most": "O", "moving_O's_metals": "Ga at 1.84 Å (4 O), Ga at 2.06 Å (5 O), In at 2.12 Å (5 O)", "atoms_within_3.5_Å_of_the_moving_O_xyz": "O 0.00 0.00 0.00; Ga -0.55 1.67 -0.53; Ga 1.96 -0.26 0.57; In -0.46 -2.06 -0.17; O 1.46 1.05 1.81; O 2.31 0.26 -1.15; O 1.44 -2.02 0.83; Ga 0.90 -0.22 -2.47; Ga -0.06 0.75 2.77; O -2.28 1.74 -0.19; O 0.60 -2.08 -1.98; O -2.55 -1.46 -0.08; O -0.08 1.92 -2.41; O 0.29 3.22 0.07; O -0.80 -0.30 -3.39", "imaginary_wavenumber_cm⁻¹": 122}, "end": {"metals_about_the_emptied_site": "Ga3"}, "end_over_the_start_eV": {"r²SCAN": -1.19, "HSE06": -1.21, "DD-PBE0": -1.23, "HISS": -1.34, "HSE06, relaxed": -1.21}, "barrier_eV": {"r²SCAN": 0.83, "HSE06": 0.98, "DD-PBE0": 1.05, "HISS": 1.33, "HSE06, relaxed": 0.98}, "barrier's_range_across_methods": {"eV": 0.5, "percent_of_their_mean": 49}, "zero-point_change_eV": -0.1, "rates": {"100 °C": {"prefactor_THz": 650.0, "log10_of_the_rate_per_second": {"r²SCAN": 3.6, "HSE06": 1.6, "DD-PBE0": 0.6, "HISS": -3.2, "HSE06, relaxed": 1.6}, "range_in_decades": 6.8}, "250 °C": {"prefactor_THz": 420.0, "log10_of_the_rate_per_second": {"r²SCAN": 6.6, "HSE06": 5.2, "DD-PBE0": 4.5, "HISS": 1.8, "HSE06, relaxed": 5.2}, "range_in_decades": 4.9}, "400 °C": {"prefactor_THz": 350.0, "log10_of_the_rate_per_second": {"r²SCAN": 8.3, "HSE06": 7.2, "DD-PBE0": 6.6, "HISS": 4.6, "HSE06, relaxed": 7.2}, "range_in_decades": 3.8}}}]}, {"charge": "0", "start": {"vacant_O_site_in_the_perfect_film": {"its_metals_(and_how_many_O_each_has)": "Ga at 1.78 Å (4 O), In at 2.05 Å (6 O), In at 2.12 Å (6 O)", "Bader_charge_e": -1.29, "electron's_potential_energy_over_the_mean_at_O_eV": 0.5}, "trapped_electrons": {"of_the_highest_filled_level": "Ga with 3 O has 22% (and gains 0.65 e), In with 5 O has 17% (and gains 0.52 e)", "closest_of_those_metals": "Ga–In at 2.79 Å, against 3.49 in the perfect film"}}, "search": "12 relaxations at neighbouring places, 12 NEBs and 12 saddles", "ionising": "It can give electrons to the conduction band. In r²SCAN the lowest such way found has its top 1.21 eV over the start. That is only an upper bound, and has no rate, since the band lies well over its true edge at this k-point. That way is lower than any hop that was found at this charge, so in r²SCAN it would probably ionise first.", "hops": [{"hop": "the vacancy moves", "saddles_on_the_way": 2, "at_the_highest": "a rearrangement on the way", "film's_change": {"furthest_move": "O by 2.64 Å", "move_over_0.5_Å": "1 O and 1 Ga", "bonds_broken": "1 In–O and 3 Ga–O", "bonds_made": "2 Ga–O"}, "saddle": {"its_unstable_mode_moves_most": "Ga", "moving_O's_metals": "Ga at 1.88 Å (5 O), In at 2.10 Å (5 O), In at 2.18 Å (4 O)", "atoms_within_3.5_Å_of_the_moving_O_xyz": "O 0.00 0.00 0.00; Ga 0.72 -0.51 1.67; In -1.38 1.50 0.52; In 0.95 0.86 -1.77; Ga -0.36 -1.45 -1.87; O -0.32 0.99 2.35; O -0.97 1.96 -1.56; O 0.64 -2.35 1.17; O 2.55 -0.48 1.21; O -1.98 -2.44 -0.40; O -3.16 0.46 0.18; O 0.78 -2.82 -1.43; O 2.74 1.55 -0.86; O -1.79 -1.72 2.21; In 2.39 -2.39 -0.14", "imaginary_wavenumber_cm⁻¹": 83}, "end": {"trapped_electrons": {"of_the_highest_filled_level": "Ga with 3 O has 25% (and gains 0.74 e), In with 4 O has 14% (and gains 0.43 e)", "closest_of_those_metals": "Ga–In at 2.72 Å, against 3.55 in the perfect film"}, "metals_about_the_emptied_site": "In2Ga2"}, "end_over_the_start_eV": {"r²SCAN": -0.07, "HSE06": -0.13, "DD-PBE0": -0.18, "HISS": -0.32, "HSE06, relaxed": -0.13}, "barrier_eV": {"r²SCAN": 2.12, "HSE06": 2.25, "DD-PBE0": 2.3, "HISS": 2.51, "HSE06, relaxed": 2.25}, "barrier's_range_across_methods": {"eV": 0.38, "percent_of_their_mean": 17}, "zero-point_change_eV": -0.03, "rates": {"100 °C": {"prefactor_THz": 12.0, "log10_of_the_rate_per_second": {"r²SCAN": -15.6, "HSE06": -17.4, "DD-PBE0": -18.0, "HISS": -20.8, "HSE06, relaxed": -17.3}, "range_in_decades": 5.2}, "250 °C": {"prefactor_THz": 11.0, "log10_of_the_rate_per_second": {"r²SCAN": -7.4, "HSE06": -8.7, "DD-PBE0": -9.1, "HISS": -11.1, "HSE06, relaxed": -8.6}, "range_in_decades": 3.7}, "400 °C": {"prefactor_THz": 11.0, "log10_of_the_rate_per_second": {"r²SCAN": -2.9, "HSE06": -3.8, "DD-PBE0": -4.2, "HISS": -5.8, "HSE06, relaxed": -3.8}, "range_in_decades": 2.9}}}]}], "note_on_the_runs": "A run of rough relaxations has up to four, with the time of all and the steps of the longest.", "run_times": ["rough r²SCAN relaxations of a search, in our DFT code, 6 runs (179 atoms): 204 to 383 s each on 8 vCPUs (AMD EPYC).", "rough r²SCAN bands, with their saddles and descents, in our DFT code, 40 runs (179 atoms): 105 to 2,698 s each on 8 vCPUs (AMD EPYC, Intel Xeon).", "r²SCAN saddle search and single point, in our DFT code, 5 runs (179 atoms): 217 to 399 s each on 8 vCPUs (AMD EPYC, Intel Xeon).", "single points in HSE06, DD-PBE0, HISS, with the search for lower states, in our DFT code, 8 runs (179 atoms): 43 to 113 s each on one H100.", "HSE06 saddle search and single point, in our DFT code, 4 runs (179 atoms): 29 to 37 s each on one H100.", "r²SCAN relaxation and single point, in our DFT code, 4 runs (179 atoms): 380 to 654 s each on 8 vCPUs (Intel Xeon).", "HSE06 relaxation and single point, in our DFT code, 4 runs (179 atoms): 23 to 26 s each on one H100.", "the whole cell's rough r²SCAN force constants, by finite differences, in our DFT code, 8 runs (179 atoms): 202 to 286 s each on one H100.", "single points in r²SCAN, HSE06, DD-PBE0, HISS, with the search for lower states, in our DFT code, 4 runs (179 atoms): 45 to 55 s each on one H100."]}